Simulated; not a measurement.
{"formula": "Fr3BrF2", "space_group": "Immm", "property": "Bader charges", "method": {"name": "r²SCAN+rVV10, with Bader's analysis of the density", "program": "our DFT code", "known_error": "In our tests on over 100 crystals, our DFT code's and VASP's mean charges of an element differed by 0.01 e in the median, and by about 0.3 e at most, in perchlorates, where our DFT code's match a calculation with all the electrons."}, "notes": ["A Bader charge is not an oxidation state: in a salt it's usually smaller, and in an alloy it also counts how the atoms share the space.", "Our own script averages the atoms' charges, and gives any maximum of the density on a bond between two like atoms of a non-metal or metalloid to those atoms.", "The values leave out spin–orbit coupling.", "The remaining notes are on the crystal's structure and ground state.", "Nearly all the compounds of Fr from which the hull is built are copies of like elements' compounds, so a missing competing phase is likelier than usual.", "The gap of a halide in r²SCAN+rVV10 is typically 25 to 35% too narrow, by our tests.", "With spin–orbit coupling a gap in r²SCAN+rVV10 is usually too narrow, so it needn't be nearer the real one than the gap without."], "structure": {"cell": {"a": 4.673, "b": 6.02, "c": 15.469}, "sites": [["Fr", "2a", 0, 0, 0], ["Fr", "4j", 0.5, 0, 0.3045], ["Br", "2c", 0.5, 0.5, 0], ["F", "4i", 0, 0, 0.1889]], "relaxed_in": "r²SCAN+rVV10", "starting_structure": "a guess, made by putting other elements into another crystal's structure, with its cell estimated from like compounds, by learned potentials and a fit to DFT's volumes"}, "values": {"mean_charges_e": {"Fr": 0.88, "Br": -0.84, "F": -0.9}, "mean_basin_volumes_Å3": {"Fr": 42.0, "Br": 46.2, "F": 18.7}}, "ground_state": {"method": "r²SCAN+rVV10", "program": "our DFT code", "energy_above_hull_meV_per_atom": 39, "magnetic_order": "none"}, "notes_on_the_results": {"notes": ["The basins leave out 4% of the cell, where the density is under 0.001 electrons per bohr³."]}, "run_times": {"this_property": ["Our DFT code, r²SCAN+rVV10 single point with Bader charges (6 atoms, 200 k-points): 47 s on 4 vCPUs (Intel Xeon)."]}}